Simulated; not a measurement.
{"material": "Cmc2₁ Si₂N₂O(010) on Pbcn AlTaO₄(010)", "family": "junctions of semiconductors and insulators", "design": {"substrate": "AlTaO4", "film": "Si2N2O", "fit": 1}, "method": "One abrupt interface between two stoichiometric slabs in vacuum, at 0 K, with the film strained to the substrate. Indices are on the axes of each space group's standard setting. Each crystal was relaxed beforehand in r²SCAN+rVV10 in VASP. The learned potential PET-MAD ranked its faces and endings, and with D3 chose the arrangement, and but for magnetic metals and some other magnets set the film's thinning and inner displacements and each slab's far face, which DFT holds as they are. r²SCAN+rVV10 in our DFT code (PAW, 480 eV, dipole correction) relaxed up to 6 Å on each side of the interface, and the same atoms of each slab alone, for up to three pairs of endings. The values are those of the pair with the highest work of separation less the cost of its two cuts, which is the potential's less what the bare slabs gain in DFT. Band edges are those of the unstrained bulk crystals in HSE06, plus any spin–orbit shift from r²SCAN in VASP, lined up by the atoms' potentials in each slab's middle, and followed to the interface along any field there.", "check_against_measurements": {"summary": "The valence offsets were compared with published measurements on 103 pairs, whatever face was measured, and the conduction offsets on 40, many of them derived from measured gaps. They were 0.91 and 0.93 eV off (root mean square). Half of the valence offsets were within 0.38 eV, but 19 missed by over 1 eV, and the worst by 3.9 eV. Sorted afterwards, those with a face that is said to be made neutral by a partly filled plane, or with a warning of a field, did no better than predicting no change, and those with a gap of over 6 eV were about 1.2 eV off. The work and the dipole are unchecked. About a fifth of the library was added after this comparison: most of its magnets, ordered alloys and semimetals, every crystal of over 24 atoms, and those with Pr, Nd or a noble gas.", "properties": {"valence offset": {"bar": "missed, with a mean error in a change of 0.92 eV, against a bar of 0.35 and 1.76 for predicting no change", "least_change_taken_as_resolved": "0.95 eV"}, "conduction offset": {"bar": "missed, with a mean error in a change of 0.70 eV, against a bar of 0.35 and 1.42 for predicting no change", "least_change_taken_as_resolved": "0.95 eV"}}}, "warnings": ["Nothing tests how far the two crystals would react in time, or whether this interface could be grown. Other faces, endings or oxygen contents can give very different values."], "substrate": {"formula": "AlTaO4", "space_group": "Pbcn", "lattice_lengths_A": [4.462, 11.259, 4.749], "face": "(010)", "cells_in_the_ending": 1, "outer_planes_before_relaxing": "AlO₂, TaO₂ at 1.4 Å, TaO₂ at 2.9 Å", "on_the_relaxed_bare_face": "each element's outermost atom lies at a depth of 0.0 Å for O, 0.4 Å for Al and 1.2 Å for Ta", "hse06_gap_eV": 4.98, "r2scan_rvv10_gap_without_spin_orbit_coupling_eV": 3.94, "spin_orbit_coupling_included": true, "bare_ionisation_energy_eV": 7.74, "bare_electron_affinity_eV": 2.75}, "film": {"formula": "Si2N2O", "space_group": "Cmc2_1", "lattice_lengths_A": [8.874, 5.489, 4.849], "face": "(010)", "cells_in_the_ending": 1, "outer_planes_before_relaxing": "Si₂N₂, O at 0.5 Å, O at 0.9 Å, Si₂N₂ at 1.3 Å", "on_the_relaxed_bare_face": "each element's outermost atom lies at a depth of 0.0 Å for N, 0.1 Å for O and 0.4 Å for Si", "note": "The lattice lengths are the unstrained crystal's, and the bare levels the strained film's.", "hse06_gap_eV": 6.65, "r2scan_rvv10_gap_without_spin_orbit_coupling_eV": 5.54, "spin_orbit_coupling_included": false, "bare_ionisation_energy_eV": 7.91, "bare_electron_affinity_eV": 1.26}, "fit": "1 cell of Si₂N₂O(010) on 2 of AlTaO₄(010), with [001] along [001], in 42.4 Å² and 166 atoms; the film is strained by +0.6% and −2.1% in the plane and +0.0% along its normal", "values": {"valence_offset_eV": 1.49, "conduction_offset_eV": 3.16, "work_of_separation_J_per_m2": 2.9, "shortest_distance_across_A": 1.72, "interface_dipole_eV": 1.67, "alignment": "staggered (type II), with the lower conduction edge in AlTaO₄ and the higher valence edge in Si₂N₂O"}, "standard_errors": {}, "definitions": {"valence_offset_eV": "The film's valence edge less the substrate's.", "conduction_offset_eV": "The film's conduction edge less the substrate's.", "work_of_separation_J_per_m2": "The energy to part the interface into two relaxed slabs, with the film still strained.", "shortest_distance_across_A": "The shortest distance between an atom of the substrate and one of the film.", "interface_dipole_eV": "How far joining raises the film's levels against the substrate's, from where a common vacuum level puts them."}, "search": ["the learned potential PET-MAD, with D3's dispersion, relaxed 32 placings of 2 pairs of endings, and has a work of separation of 2.98 J/m² for this one", "AlTaO₄ ends, before relaxing and in one cell of its face, in AlO₂, TaO₂ at 1.4 Å, TaO₂ at 2.9 Å", "Si₂N₂O ends, before relaxing and in one cell of its face, in Si₂N₂, O at 0.5 Å, O at 0.9 Å, Si₂N₂ at 1.3 Å"], "other_endings": ["in the same DFT with Si₂N₂O ending in O, Si₂N₂ at 0.4 Å, Si₂N₂ at 1.9 Å, O at 2.3 Å, which ranks 0.19 J/m² behind: valence offset +1.40 eV, conduction offset +3.07 eV, dipole +1.05 eV and work of separation 2.95 J/m², with a bare ionisation energy of 7.38 eV for Si₂N₂O and Si–O nearest across (its joined cell's furthest atom, of Al, moved 0.47 Å)"], "bonding": "shortest distance across 1.72 Å (Si–O, the film's atom first); contacts within 1.17 times their covalent radii and 0.7 Å of both atoms' shortest: Si–O 4.7 per nm² at 1.72–1.74 Å, N–Al 4.7 per nm² at 1.86–1.90 Å", "structure": {"cell_A": [[0.0, 4.749, 0.0], [-8.925, 0.0, 0.0], [0.0, 0.0, 53.76]], "symbols": "O O Al Ta O O O O Ta Al O O O O Al Ta O O O O Ta Al O O O O Al Ta O O O O Ta Al O O O O Al Ta O O O O Ta Al O O O O Al Ta O O O O Ta Al O O O O Al Ta O O O O Ta Al O O O O Al Ta O O O O Ta Al O O O O Al Ta O O O O Ta Al O O N N Si Si O O Si Si N N N N Si Si O O Si Si N N N N Si Si O O Si Si N N N N Si Si O O Si Si N N N N Si Si O O Si Si N N N N Si Si O O Si Si N N N N Si Si O O Si Si N N", "substrate_atoms": 96, "positions_from_the_learned_potential_A": [[-3.28, 4.62, 6.51], [-1.18, 2.5, 6.51], [-4.46, 1.19, 6.87], [-2.23, 3.56, 7.69], [-3.5, 2.09, 8.05], [-0.96, 0.29, 8.05], [-3.22, 4.4, 9.43], [-1.24, 2.72, 9.43], [-4.46, 1.19, 9.73], [-2.23, 3.56, 10.8], [-3.27, 2.02, 10.93], [-1.19, 0.36, 10.94], [-1.19, 2.74, 12.21], [-3.27, 4.39, 12.21], [-2.23, 1.19, 12.3], [-4.46, 3.56, 13.46], [-1.22, 0.39, 13.68], [-3.24, 1.99, 13.68], [-1.01, 2.76, 15.09], [-3.45, 4.36, 15.09], [-2.23, 1.19, 15.31], [-4.46, 3.56, 16.47], [-1.04, 0.36, 16.56], [-3.42, 2.01, 16.56], [-3.42, 4.39, 17.84], [-1.04, 2.74, 17.84], [-4.46, 1.19, 17.93], [-2.23, 3.56, 19.09], [-3.45, 1.99, 19.31], [-1.01, 0.39, 19.31], [-3.24, 4.36, 20.72], [-1.22, 2.76, 20.72], [-4.46, 1.19, 20.93], [-2.23, 3.56, 22.1], [-3.27, 2.01, 22.19], [-1.19, 0.36, 22.19], [-1.2, 2.75, 23.5], [-3.29, 4.38, 23.49], [-2.23, 1.19, 23.52], [-4.45, 3.55, 24.74], [-1.22, 0.39, 24.89], [-3.27, 1.99, 24.91], [-0.94, 2.72, 26.4], [-3.47, 4.39, 26.32], [-2.13, 1.18, 26.46], [-4.25, 3.69, 27.77], [-1.2, 0.15, 27.6], [-3.23, 2.02, 28.0], [-7.74, 4.62, 6.51], [-5.64, 2.5, 6.51], [-8.92, 1.19, 6.87], [-6.69, 3.56, 7.69], [-7.96, 2.09, 8.05], [-5.43, 0.29, 8.05], [-7.69, 4.4, 9.43], [-5.7, 2.72, 9.43], [-0.0, 1.19, 9.73], [-6.69, 3.56, 10.8], [-7.74, 2.02, 10.93], [-5.65, 0.36, 10.94], [-5.66, 2.74, 12.21], [-7.73, 4.39, 12.21], [-6.69, 1.19, 12.3], [0.0, 3.56, 13.46], [-5.68, 0.39, 13.68], [-7.7, 1.99, 13.68], [-5.47, 2.76, 15.09], [-7.91, 4.36, 15.09], [-6.69, 1.19, 15.31], [0.0, 3.56, 16.47], [-5.5, 0.36, 16.56], [-7.89, 2.01, 16.56], [-7.89, 4.39, 17.84], [-5.5, 2.74, 17.84], [0.0, 1.19, 17.93], [-6.69, 3.56, 19.09], [-7.91, 1.99, 19.31], [-5.47, 0.39, 19.31], [-7.7, 4.36, 20.72], [-5.68, 2.76, 20.72], [0.0, 1.19, 20.93], [-6.69, 3.56, 22.1], [-7.73, 2.01, 22.19], [-5.66, 0.36, 22.19], [-5.67, 2.74, 23.51], [-7.72, 4.39, 23.49], [-6.69, 1.19, 23.57], [-8.87, 3.52, 24.72], [-5.71, 0.39, 25.0], [-7.7, 1.99, 24.96], [-5.38, 2.69, 26.54], [-7.91, 4.35, 26.36], [-6.6, 1.16, 26.64], [-8.85, 3.61, 27.73], [-5.63, 0.18, 27.79], [-7.99, 1.94, 28.05], [-3.84, 1.93, 47.25], [-7.58, 1.93, 47.25], [-4.25, 3.43, 46.87], [-7.17, 3.42, 46.87], [-5.71, 4.05, 47.19], [-1.25, 1.39, 46.35], [-2.85, 1.27, 46.08], [-8.57, 1.27, 46.08], [-3.29, 4.36, 45.85], [-8.13, 4.36, 45.85], [-8.28, 1.96, 44.48], [-3.14, 1.96, 44.48], [-8.61, 3.63, 44.34], [-2.82, 3.63, 44.34], [-1.25, 3.95, 44.07], [-5.71, 1.53, 43.63], [-7.29, 1.26, 43.28], [-4.14, 1.26, 43.28], [-7.64, 4.34, 43.11], [-3.78, 4.34, 43.11], [-3.8, 1.97, 41.74], [-7.64, 1.96, 41.74], [-4.15, 3.63, 41.59], [-7.28, 3.63, 41.59], [-5.71, 3.9, 41.24], [-1.25, 1.53, 40.88], [-2.81, 1.25, 40.52], [-8.61, 1.25, 40.52], [-3.17, 4.34, 40.37], [-8.26, 4.34, 40.37], [-8.26, 1.97, 38.99], [-3.17, 1.96, 39.0], [-8.61, 3.63, 38.85], [-2.81, 3.63, 38.84], [-1.25, 3.9, 38.49], [-5.71, 1.53, 38.13], [-7.28, 1.25, 37.78], [-4.15, 1.25, 37.78], [-7.64, 4.34, 37.63], [-3.79, 4.34, 37.63], [-3.8, 1.97, 36.25], [-7.64, 1.96, 36.25], [-4.15, 3.63, 36.1], [-7.28, 3.63, 36.1], [-5.71, 3.9, 35.75], [-1.25, 1.53, 35.39], [-2.81, 1.25, 35.03], [-8.61, 1.25, 35.03], [-3.17, 4.34, 34.88], [-8.26, 4.34, 34.88], [-8.24, 1.96, 33.51], [-3.19, 1.97, 33.52], [-8.6, 3.62, 33.35], [-2.81, 3.63, 33.35], [-1.25, 3.89, 33.03], [-5.72, 1.52, 32.59], [-7.29, 1.23, 32.26], [-4.14, 1.27, 32.26], [-7.64, 4.32, 32.14], [-3.78, 4.36, 32.15], [-3.72, 2.0, 30.76], [-7.7, 1.93, 30.75], [-4.14, 3.66, 30.63], [-7.33, 3.59, 30.59], [-5.74, 3.78, 30.34], [-1.25, 1.61, 29.7], [-2.85, 1.25, 29.47], [-8.6, 1.19, 29.48], [-3.38, 4.39, 29.32], [-8.28, 4.29, 29.38]], "relaxed_positions_A": [[-3.28, 4.62, 6.51], [-1.18, 2.5, 6.51], [-4.46, 1.19, 6.87], [-2.23, 3.56, 7.69], [-3.5, 2.09, 8.05], [-0.96, 0.29, 8.05], [-3.22, 4.4, 9.43], [-1.24, 2.72, 9.43], [-4.46, 1.19, 9.73], [-2.23, 3.56, 10.8], [-3.27, 2.02, 10.93], [-1.19, 0.36, 10.94], [-1.19, 2.74, 12.21], [-3.27, 4.39, 12.21], [-2.23, 1.19, 12.3], [-4.46, 3.56, 13.46], [-1.22, 0.39, 13.68], [-3.24, 1.99, 13.68], [-1.01, 2.76, 15.09], [-3.45, 4.36, 15.09], [-2.23, 1.19, 15.31], [-4.46, 3.56, 16.47], [-1.04, 0.36, 16.56], [-3.42, 2.01, 16.56], [-3.42, 4.39, 17.84], [-1.04, 2.74, 17.84], [-4.46, 1.19, 17.93], [-2.23, 3.56, 19.09], [-3.45, 1.99, 19.31], [-1.01, 0.39, 19.31], [-3.24, 4.36, 20.72], [-1.22, 2.76, 20.72], [-4.46, 1.19, 20.93], [-2.23, 3.56, 22.1], [-3.27, 2.01, 22.19], [-1.19, 0.36, 22.19], [-1.19, 2.75, 23.48], [-3.29, 4.38, 23.48], [-2.23, 1.19, 23.54], [-4.46, 3.56, 24.75], [-1.21, 0.39, 24.89], [-3.27, 1.99, 24.9], [-0.93, 2.72, 26.39], [-3.46, 4.39, 26.31], [-2.15, 1.19, 26.48], [-4.24, 3.71, 27.78], [-1.19, 0.16, 27.58], [-3.24, 2.03, 28.0], [-7.74, 4.62, 6.51], [-5.64, 2.5, 6.51], [-8.92, 1.19, 6.87], [-6.69, 3.56, 7.69], [-7.96, 2.09, 8.05], [-5.43, 0.29, 8.05], [-7.69, 4.4, 9.43], [-5.7, 2.72, 9.43], [-0.0, 1.19, 9.73], [-6.69, 3.56, 10.8], [-7.74, 2.02, 10.93], [-5.65, 0.36, 10.94], [-5.66, 2.74, 12.21], [-7.73, 4.39, 12.21], [-6.69, 1.19, 12.3], [0.0, 3.56, 13.46], [-5.68, 0.39, 13.68], [-7.7, 1.99, 13.68], [-5.47, 2.76, 15.09], [-7.91, 4.36, 15.09], [-6.69, 1.19, 15.31], [0.0, 3.56, 16.47], [-5.5, 0.36, 16.56], [-7.89, 2.01, 16.56], [-7.89, 4.39, 17.84], [-5.5, 2.74, 17.84], [0.0, 1.19, 17.93], [-6.69, 3.56, 19.09], [-7.91, 1.99, 19.31], [-5.47, 0.39, 19.31], [-7.7, 4.36, 20.72], [-5.68, 2.76, 20.72], [0.0, 1.19, 20.93], [-6.69, 3.56, 22.1], [-7.73, 2.01, 22.19], [-5.66, 0.36, 22.19], [-5.66, 2.74, 23.49], [-7.73, 4.39, 23.47], [-6.69, 1.19, 23.59], [-8.88, 3.54, 24.73], [-5.7, 0.39, 24.99], [-7.69, 1.99, 24.95], [-5.38, 2.7, 26.51], [-7.9, 4.36, 26.35], [-6.62, 1.18, 26.65], [-8.84, 3.62, 27.73], [-5.61, 0.2, 27.76], [-7.98, 1.95, 28.04], [-3.83, 1.95, 47.25], [-7.57, 1.94, 47.26], [-4.24, 3.44, 46.87], [-7.16, 3.44, 46.87], [-5.7, 4.07, 47.2], [-1.24, 1.41, 46.36], [-2.84, 1.29, 46.08], [-8.56, 1.28, 46.08], [-3.28, 4.38, 45.85], [-8.12, 4.38, 45.85], [-8.27, 1.98, 44.48], [-3.13, 1.98, 44.48], [-8.6, 3.64, 44.34], [-2.8, 3.64, 44.35], [-1.24, 3.97, 44.08], [-5.7, 1.54, 43.64], [-7.27, 1.27, 43.28], [-4.13, 1.27, 43.28], [-7.63, 4.36, 43.12], [-3.77, 4.36, 43.12], [-3.78, 1.98, 41.74], [-7.62, 1.98, 41.75], [-4.14, 3.64, 41.59], [-7.26, 3.64, 41.59], [-5.7, 3.92, 41.24], [-1.24, 1.54, 40.88], [-2.8, 1.27, 40.53], [-8.6, 1.27, 40.53], [-3.16, 4.35, 40.38], [-8.24, 4.36, 40.38], [-8.25, 1.98, 39.0], [-3.16, 1.98, 39.0], [-8.6, 3.64, 38.85], [-2.8, 3.64, 38.85], [-1.24, 3.92, 38.5], [-5.7, 1.54, 38.13], [-7.26, 1.27, 37.78], [-4.14, 1.27, 37.78], [-7.62, 4.35, 37.63], [-3.78, 4.36, 37.63], [-3.78, 1.98, 36.25], [-7.62, 1.98, 36.25], [-4.14, 3.64, 36.1], [-7.26, 3.64, 36.1], [-5.7, 3.92, 35.75], [-1.24, 1.54, 35.39], [-2.8, 1.27, 35.04], [-8.6, 1.27, 35.04], [-3.16, 4.35, 34.88], [-8.24, 4.36, 34.88], [-8.24, 1.97, 33.5], [-3.16, 1.99, 33.51], [-8.6, 3.64, 33.36], [-2.8, 3.65, 33.36], [-1.24, 3.92, 33.0], [-5.71, 1.56, 32.58], [-7.28, 1.25, 32.27], [-4.13, 1.29, 32.27], [-7.62, 4.33, 32.13], [-3.78, 4.38, 32.15], [-3.72, 2.02, 30.75], [-7.68, 1.95, 30.74], [-4.13, 3.67, 30.63], [-7.32, 3.61, 30.59], [-5.73, 3.79, 30.28], [-1.24, 1.63, 29.67], [-2.84, 1.26, 29.48], [-8.59, 1.2, 29.49], [-3.36, 4.4, 29.31], [-8.27, 4.3, 29.36]], "largest_force_eV_per_A": 0.062}, "run_times": ["structure search with the learned potential PET-MAD and D3 (166 atoms): 504 s on 16 vCPUs (AMD EPYC).", "r²SCAN+rVV10 potentials and edges of a bulk crystal in our DFT code, 2 runs (10 to 24 atoms): 7 to 12 s each on 16 vCPUs (AMD EPYC).", "HSE06 band edges of a bulk crystal in our DFT code (24 atoms): 12 s on 60 vCPUs (AMD EPYC).", "HSE06 band edges of a bulk crystal in our DFT code (10 atoms): 7 s on 16 vCPUs (AMD EPYC).", "r²SCAN+rVV10 relaxation of a slab in our DFT code, 5 runs (70 to 166 atoms): 46 to 595 s each on 16 vCPUs (AMD EPYC).", "r²SCAN+rVV10 single point of a slab in our DFT code, 5 runs (70 to 166 atoms): 25 to 236 s each on 16 vCPUs (AMD EPYC, Intel Xeon)."]}